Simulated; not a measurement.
{"series": "Selective deposition: HfCl₄ [hafnium tetrachloride] on a layer of each inhibitor on amorphous InGaZnO₄ with 6.9 OH per nm²", "what_changes": "the inhibitor", "about": "These values are gathered from the members' own records, and the series may have further members that aren't given here. A pair of members is compared in the methods that have both. The methods disagree on it if two put it in opposite orders, each by more than any stated margin, and it's otherwise too close to tell if one is within that margin. Signs are counted likewise. A percentage is null where the mean size is within the margin. Agreement between methods doesn't show that they're right.", "quantities": [{"quantity": "the whole precursor's adsorption energy on the full layer, in eV", "methods_and_checks": ["Plane-wave PAW DFT on slabs in the DFT code. Learned potentials proposed the structures, r²SCAN+rVV10 converged them, and any other method is a single point on those. Energies have no zero-point terms. Each member has the fastest of its searched reactions, by transition-state theory at 250 °C and 10 Pa, so the sort can change along the series. A product can fall back until its by-product leaves, or until a further step uses it up, which is assumed to take a second. An H atom that splits off an arriving molecule on a metal is assumed not to return. The layer is one packing in a small periodic cell, on an ideal slab, and a missing molecule repeats in every cell. A real layer has a range of gaps, and boundaries and dirt, and can spread aside to make room. A co-reactant can also change it, as by hydrolysing a silane's remaining ligands. So these numbers don't say whether a real film grows. No barrier in a layer has been checked against a measurement. Forty cases on layers were searched again, from another seed and with twice the effort. In r²SCAN+rVV10, 76 bound states moved by 0.06 eV on average (5% of the binding), and three were lower by 0.2 to 0.9 eV. 126 reactions' tops moved by 0.15 eV (13% of their mean distance from the gas's level): 12 were lower by 0.2 to 1.3 eV, and 14 higher by 0.2 to 1.0. So the fastest rate at 250 °C moved over a hundredfold on 17 of 75 faces. Both searches share their potentials and their rules for sites, and can miss the same path. These are calculated steps on ideal slabs, and no forecast of whether or where a film grows, even where the methods agree. A rule that we built on such steps called 22 of 50 published cases of selective deposition rightly (44%), where always saying “no selectivity” gets 25."], "members": [{"member": "BuSH [butanethiol]", "r²SCAN+rVV10": -0.52, "rev-vdW-DF2": -0.2, "optB88-vdW": -0.51, "HSE06-D3(BJ)": -0.59}, {"member": "SiMe₃(NMe₂) [(dimethylamino)trimethylsilane]", "r²SCAN+rVV10": -0.38, "rev-vdW-DF2": -0.33, "optB88-vdW": -0.49, "HSE06-D3(BJ)": -0.48, "ωB97M-V": -0.43}, {"member": "aniline", "r²SCAN+rVV10": -0.57, "rev-vdW-DF2": -0.44, "optB88-vdW": -0.67, "HSE06-D3(BJ)": -0.67}], "agreement": {"margin": 0.1, "all methods": {"on_each_member's_sign": {"agree": 3, "disagree": 0}, "on_each_pair's_order": {"agree": 1, "disagree": 1, "too_close_to_tell": 1}}, "rev-vdW-DF2 against r²SCAN+rVV10": {"on_each_member's_sign": {"agree": 3, "disagree": 0}, "on_each_pair's_order": {"agree": 1, "disagree": 1, "too_close_to_tell": 1}, "mean_difference": 0.167, "mean_absolute_difference_as_percent_of_the_mean_size": 34.0, "mean_absolute_difference_in_changes_between_members_as_percent_of_their_mean_size": 142.1}, "optB88-vdW against r²SCAN+rVV10": {"on_each_member's_sign": {"agree": 3, "disagree": 0}, "on_each_pair's_order": {"agree": 1, "disagree": 0, "too_close_to_tell": 2}, "mean_difference": -0.0667, "mean_absolute_difference_as_percent_of_the_mean_size": 15.0, "mean_absolute_difference_in_changes_between_members_as_percent_of_their_mean_size": 63.2}, "HSE06-D3(BJ) against r²SCAN+rVV10": {"on_each_member's_sign": {"agree": 3, "disagree": 0}, "on_each_pair's_order": {"agree": 2, "disagree": 0, "too_close_to_tell": 1}, "mean_difference": -0.09, "mean_absolute_difference_as_percent_of_the_mean_size": 18.4, "mean_absolute_difference_in_changes_between_members_as_percent_of_their_mean_size": 15.8}}}, {"quantity": "the energy of the fastest reaction's top on the full layer, from the reactants, in eV"}, {"quantity": "the whole precursor's adsorption energy on the layer with one molecule missing, in eV", "methods_and_checks": ["Plane-wave PAW DFT on slabs in the DFT code. Learned potentials proposed the structures, r²SCAN+rVV10 converged them, and any other method is a single point on those. Energies have no zero-point terms. Each member has the fastest of its searched reactions, by transition-state theory at 250 °C and 10 Pa, so the sort can change along the series. A product can fall back until its by-product leaves, or until a further step uses it up, which is assumed to take a second. An H atom that splits off an arriving molecule on a metal is assumed not to return. The layer is one packing in a small periodic cell, on an ideal slab, and a missing molecule repeats in every cell. A real layer has a range of gaps, and boundaries and dirt, and can spread aside to make room. A co-reactant can also change it, as by hydrolysing a silane's remaining ligands. So these numbers don't say whether a real film grows. No barrier in a layer has been checked against a measurement. Forty cases on layers were searched again, from another seed and with twice the effort. In r²SCAN+rVV10, 76 bound states moved by 0.06 eV on average (5% of the binding), and three were lower by 0.2 to 0.9 eV. 126 reactions' tops moved by 0.15 eV (13% of their mean distance from the gas's level): 12 were lower by 0.2 to 1.3 eV, and 14 higher by 0.2 to 1.0. So the fastest rate at 250 °C moved over a hundredfold on 17 of 75 faces. Both searches share their potentials and their rules for sites, and can miss the same path. These are calculated steps on ideal slabs, and no forecast of whether or where a film grows, even where the methods agree. A rule that we built on such steps called 22 of 50 published cases of selective deposition rightly (44%), where always saying “no selectivity” gets 25."], "members": [{"member": "BuSH [butanethiol]", "r²SCAN+rVV10": -0.98, "rev-vdW-DF2": -0.65, "optB88-vdW": -0.96, "HSE06-D3(BJ)": -1.05}, {"member": "SiMe₃(NMe₂) [(dimethylamino)trimethylsilane]", "note": "It binds more strongly beyond a barrier to its entry.", "r²SCAN+rVV10": -0.51, "rev-vdW-DF2": -0.43, "optB88-vdW": -0.65, "HSE06-D3(BJ)": -0.65, "ωB97M-V": -0.56}, {"member": "aniline", "r²SCAN+rVV10": -1.27, "rev-vdW-DF2": -1.04, "optB88-vdW": -1.32, "HSE06-D3(BJ)": -1.38}], "agreement": {"margin": 0.1, "all methods": {"on_each_member's_sign": {"agree": 3, "disagree": 0}, "on_each_pair's_order": {"agree": 3, "disagree": 0}}, "rev-vdW-DF2 against r²SCAN+rVV10": {"on_each_member's_sign": {"agree": 3, "disagree": 0}, "on_each_pair's_order": {"agree": 3, "disagree": 0}, "mean_difference": 0.213, "mean_absolute_difference_as_percent_of_the_mean_size": 23.2, "mean_absolute_difference_in_changes_between_members_as_percent_of_their_mean_size": 32.9}, "optB88-vdW against r²SCAN+rVV10": {"on_each_member's_sign": {"agree": 3, "disagree": 0}, "on_each_pair's_order": {"agree": 3, "disagree": 0}, "mean_difference": -0.0567, "mean_absolute_difference_as_percent_of_the_mean_size": 7.6, "mean_absolute_difference_in_changes_between_members_as_percent_of_their_mean_size": 21.1}, "HSE06-D3(BJ) against r²SCAN+rVV10": {"on_each_member's_sign": {"agree": 3, "disagree": 0}, "on_each_pair's_order": {"agree": 3, "disagree": 0}, "mean_difference": -0.107, "mean_absolute_difference_as_percent_of_the_mean_size": 11.6, "mean_absolute_difference_in_changes_between_members_as_percent_of_their_mean_size": 9.2}}}, {"quantity": "the energy of the fastest reaction's top on the layer with one molecule missing, from the reactants, in eV"}]}